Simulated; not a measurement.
{"material": "amorphous Mn₅₆Co₃₁Hf₁₃", "family": "amorphous alloys with manganese", "design": {"base": "Mn", "second": "Co", "second_percent": 31, "third": "Hf", "third_percent": 13, "fourth": null, "fourth_percent": 0}, "nominal_atomic_percent": {"Co": 31.0, "Hf": 13.0, "Mn": 56.0}, "method": "One cell of this glass, which learned potentials quenched from the melt and DFT then relaxed. One cell's values scatter about the glass's. So fast a quench leaves more disorder than a real glass has, and the composition may really crystallise or unmix. VASP then calculated the cells in r²SCAN at one k-point, with collinear spin from a ferromagnetic start. A learned potential proposes how the ions follow a strain, and directions in which it slides are pinned. That can leave one cell's modulus a fifth too high. The moduli are Voigt's averages, an upper bound. Neighbours are counted within the mean of their solid-angle shells, and their means are over the atoms. The mean bond length averages each kind of bond's median. The formation energy is from the elements' crystals and molecules, with no correction. Manganese's is antiferromagnetic γ-Mn, which r²SCAN put 0.12 eV per atom below the one collinear state that was tried of its real form, α-Mn.", "check_against_measurements": {"summary": "No magnetisation of this sort of alloy was compared with measurement. The spins were held collinear, and each calculation started from a ferromagnet. No other arrangement was tried, so this may not be even the calculation's own lowest state. A real alloy of this sort may be non-collinear, a spin glass or not ferromagnetic at all, so its magnetisation may be far lower, and its density and stiffness may differ with that.", "properties": {}}, "caution": "Some of these results are doubtful; see the notes after them.", "atoms_in_the_cell": {"Co": 31, "Hf": 13, "Mn": 57}, "density_g_per_cm3": 8.334, "mean_coordination": 12.297, "mean_bond_length_angstrom": 2.729, "formation_energy_ev_per_atom": 0.034, "failures": ["It gave no elastic constants. The learned potential, which proposes the ions' moves, kept sliding into other minima.", "The run was lost."], "structure_from_the_learned_potential": {"cubic_cell_side_angstrom": 11.275, "positions_angstrom": {"Co": [[1.81, 7.617, 0.185], [8.316, 6.065, 10.368], [9.088, 9.631, 5.634], [4.239, 4.328, 8.27], [3.771, 5.692, 6.191], [7.117, 3.477, 11.042], [0.869, 7.209, 2.609], [10.598, 2.547, 7.544], [1.169, 8.264, 4.827], [3.133, 9.577, 4.272], [6.078, 6.481, 7.071], [1.609, 1.392, 6.895], [8.951, 9.788, 1.149], [8.212, 3.304, 6.998], [11.264, 9.143, 0.46], [6.389, 2.069, 8.468], [7.611, 2.939, 2.038], [8.93, 0.102, 3.552], [11.11, 6.207, 6.737], [8.925, 4.761, 3.174], [6.361, 4.386, 3.491], [10.532, 9.156, 2.991], [10.649, 1.904, 0.197], [5.512, 11.105, 7.503], [6.043, 1.593, 5.896], [0.631, 5.475, 0.54], [2.543, 8.384, 9.01], [7.237, 7.987, 5.353], [10.238, 1.662, 5.381], [2.015, 0.77, 2.677], [3.344, 3.261, 5.796]], "Hf": [[10.006, 7.086, 4.553], [1.417, 3.027, 1.191], [8.665, 7.046, 7.622], [3.695, 0.568, 5.257], [9.706, 7.016, 1.334], [1.279, 2.671, 4.429], [0.175, 6.884, 9.476], [7.218, 10.702, 10.025], [8.848, 2.296, 9.572], [8.214, 0.643, 6.802], [4.619, 8.612, 6.284], [0.351, 10.831, 4.701], [1.584, 4.137, 7.504]], "Mn": [[2.903, 9.884, 11.022], [6.565, 7.608, 9.467], [5.531, 8.589, 3.4], [10.007, 11.014, 10.465], [4.639, 0.505, 9.824], [10.888, 0.083, 1.852], [3.998, 2.278, 2.966], [10.915, 0.026, 7.485], [0.196, 3.847, 9.999], [5.621, 5.607, 10.779], [7.797, 5.362, 5.388], [5.979, 1.323, 0.735], [5.146, 6.29, 2.109], [8.521, 0.957, 1.063], [2.058, 9.957, 6.884], [10.251, 4.182, 5.448], [2.739, 5.038, 10.325], [1.642, 9.606, 2.255], [6.823, 10.625, 2.101], [10.076, 2.428, 2.862], [4.274, 10.917, 2.512], [3.894, 4.606, 3.855], [4.789, 9.388, 9.149], [4.007, 1.924, 7.759], [11.05, 8.685, 6.934], [4.303, 7.548, 10.959], [9.056, 8.49, 10.28], [6.153, 1.483, 3.383], [1.468, 5.599, 4.8], [7.139, 9.315, 7.452], [2.051, 7.209, 6.927], [1.306, 0.258, 0.1], [4.922, 3.003, 10.209], [0.495, 1.431, 9.336], [6.603, 10.553, 4.846], [8.156, 8.952, 3.285], [5.059, 3.784, 1.411], [9.635, 4.12, 0.6], [5.145, 9.999, 0.457], [7.392, 6.737, 3.185], [2.681, 5.767, 1.848], [7.995, 2.757, 4.607], [9.373, 9.643, 8.323], [6.867, 8.04, 0.818], [5.518, 6.337, 4.701], [3.642, 8.341, 1.855], [11.241, 4.928, 2.825], [9.878, 4.696, 8.374], [4.207, 6.692, 8.587], [5.731, 3.977, 6.197], [0.588, 9.746, 9.392], [6.846, 4.713, 8.738], [3.302, 7.166, 4.029], [2.554, 11.23, 8.841], [3.54, 1.186, 0.562], [2.581, 2.415, 9.79], [7.324, 5.292, 1.278]]}}, "structure_relaxed_by_dft": {"cubic_cell_side_angstrom": 11.319, "positions_angstrom": {"Co": [[1.668, 7.738, 0.167], [9.09, 5.753, 10.288], [9.083, 9.743, 5.988], [4.254, 4.423, 8.229], [3.773, 5.537, 6.202], [7.098, 3.612, 11.155], [1.121, 7.266, 2.569], [10.541, 2.547, 7.258], [1.178, 8.084, 4.889], [2.857, 9.522, 4.299], [6.255, 6.652, 7.231], [1.632, 1.341, 7.059], [9.038, 9.818, 1.272], [8.284, 3.17, 7.02], [11.213, 9.181, 0.466], [6.466, 2.123, 8.444], [7.669, 3.123, 2.04], [8.511, 0.562, 3.723], [11.033, 6.2, 6.647], [8.982, 4.832, 3.213], [6.487, 4.523, 3.483], [10.773, 8.932, 2.967], [10.787, 2.026, 0.258], [5.389, 11.229, 7.393], [5.967, 1.618, 5.779], [0.541, 5.714, 0.452], [2.444, 8.356, 9.008], [7.373, 8.035, 5.352], [10.07, 1.435, 5.239], [1.963, 0.684, 2.937], [3.391, 3.255, 5.751]], "Hf": [[10.059, 7.068, 4.594], [1.539, 2.96, 1.341], [8.822, 7.218, 7.657], [3.517, 0.468, 5.443], [9.861, 6.977, 1.418], [1.152, 2.474, 4.67], [0.182, 6.821, 9.366], [7.296, 10.601, 10.004], [8.834, 2.429, 9.717], [8.128, 0.636, 6.956], [4.518, 8.571, 6.15], [0.213, 10.563, 4.707], [1.551, 4.022, 7.59]], "Mn": [[2.804, 9.797, 10.923], [6.776, 7.514, 9.592], [5.667, 8.618, 3.493], [9.939, 11.1, 10.668], [4.948, 0.552, 9.721], [10.757, 0.068, 2.196], [3.598, 2.25, 3.281], [10.967, 11.296, 7.165], [0.116, 3.995, 10.132], [5.427, 5.478, 10.576], [7.993, 5.399, 5.684], [6.246, 1.416, 0.427], [5.272, 6.299, 2.08], [8.678, 1.183, 1.104], [2.067, 9.793, 6.823], [10.335, 4.159, 5.355], [2.617, 5.255, 10.104], [1.565, 9.792, 2.173], [6.901, 10.736, 2.183], [10.164, 2.57, 2.971], [4.281, 10.888, 2.879], [3.906, 4.634, 3.796], [4.701, 9.381, 8.927], [4.027, 2.052, 7.736], [11.116, 8.611, 6.935], [4.178, 7.578, 10.942], [9.25, 8.391, 10.412], [6.116, 1.698, 3.247], [1.476, 5.388, 4.987], [6.936, 9.299, 7.394], [2.0, 6.997, 7.035], [1.158, 0.371, 0.214], [4.959, 3.06, 10.092], [0.189, 1.462, 9.186], [6.492, 10.646, 4.987], [8.553, 9.365, 3.611], [4.966, 3.682, 1.379], [9.681, 4.108, 0.823], [5.2, 10.059, 0.343], [7.652, 6.819, 3.285], [2.758, 5.614, 1.553], [8.025, 2.866, 4.643], [9.332, 9.908, 8.38], [7.042, 8.205, 0.973], [5.655, 6.328, 4.905], [3.613, 8.423, 1.856], [0.132, 4.95, 2.773], [9.895, 4.677, 8.097], [4.232, 6.776, 8.464], [5.853, 3.98, 6.301], [0.505, 9.759, 9.361], [7.143, 4.737, 8.661], [3.295, 7.126, 4.083], [2.665, 0.025, 8.782], [3.674, 1.101, 0.808], [2.451, 2.461, 10.003], [7.53, 5.61, 0.949]]}}, "notes_on_the_results": {"known_limit": "The mean bond length averages each kind of bond's median length, by their numbers. So it isn't a true mean, and can't show a tail of long bonds. This method's moduli of metallic glasses are probably too high for r²SCAN, because DFT's stresses are taken along the ions' moves that a learned potential proposes. "}, "run_times": ["melt and quench on the learned potential PET-OMat-S 1.0 (with VASP's single points, to correct its pressure), 4 runs (99 to 101 atoms): 2,982 to 6,506 s each on 16 vCPUs (AMD EPYC).", "r²SCAN relaxation in VASP, 4 runs (99 to 101 atoms): 5,347 to 32,387 s each on 16 vCPUs (AMD EPYC, Intel Xeon).", "a step, with no result, 2 runs: 468 to 787 s each on 60 vCPUs (AMD EPYC, Intel Xeon).", "a step, with no result as it stopped with an error, 4 runs: 543 to 608 s each on 16 vCPUs (AMD EPYC)."]}